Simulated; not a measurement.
{"subject": "Diffusion of O as an interstitial along the (114)[1-10] symmetric tilt boundary of WSi2 (C11b)", "series": ["Interstitials diffusing along the (114)[1-10] symmetric tilt boundary of WSi2 (C11b), in which the moving element changes", "Diffusion of O as an interstitial along grain boundaries of WSi2 (C11b), in which the boundary changes"], "method": "Plane-wave PAW r²SCAN, at a cutoff of 540 eV, with no spin–orbit coupling, zero-point energy, tunnelling or entropy. The periodic cell has 144 sites and one defect, 9.1 Å from its images. Its size is fixed, as are the atoms at its second boundary, 12.0 Å away. The perfect crystal's cell has 81 sites, and meshes that are about as dense. The perfect crystal's lowest form was also relaxed in r²SCAN in a cell of 432 sites. That changes its lowest energy by -0.09 eV in r²SCAN, -0.08 eV in PBEsol and -0.08 eV in RPBE, and the segregation energies count from there. The perfect crystal's barriers are still the smaller cell's. A learned potential proposed the defect's forms and the hops between them, some of several atoms at once, within about 4.5 Å of the boundary. An optimiser of ours then relaxed on r²SCAN's forces the forms that might be lowest, and the forms and saddles of the lowest routes, aiming at 0.03 eV/Å, on 4 k-points and with a Gaussian smearing of 0.25 eV. Those runs had no spin. Hops in which atoms pass from site to site in a ring round the cell, or that take an antisite about half its width from the rest of the defect, were left out. Each relaxed hop was traced from end to end, in steps that move no atom by more than about 1 Å, so a short one may have no points but its ends and its top. No frequencies were calculated. Each energy is a single point on 29 k-points, with a search for lower electronic states, extrapolated from a smearing of 0.15 eV. There the program solves a few k-points and interpolates to the rest, and the search's trials take a coarser mesh. The other methods are such single points on r²SCAN's deciding structures, on 29 k-points, scaled to their own volume of WSi2: PBEsol (510 eV, lengths × 0.9988) and RPBE (510 eV, lengths × 1.011). Lengths, charges and moments are r²SCAN's. A route is a chain of hops that carries O on without end, at least partly along the named direction, and its migration barrier is its highest point over that defect's lowest form. Each migration barrier counts from the lowest state in its own cell, so where the boundary binds the mover it can have a higher one than the crystal and still carry more.", "known_errors": "In random cases without a gap, a second search, twice as hard and on another potential, changed the easiest direction's value by 0.03 eV on average (2% of the mean value), and by over 0.1 eV in 4 of 32, and the other direction's by 0.02 eV on average (1% of the mean value), and by over 0.1 eV in 3 of 32. In tests, mostly of metals' grain boundaries, a new search in a cell of about twice the area changed the easiest direction's value by 0.15 eV on average (8% of the mean value), and by over 0.1 eV in 7 of 12, and the other direction's by 0.13 eV on average (6% of the mean value), and by over 0.1 eV in 3 of 11. One ordered boundary or interface at 0 K isn't a real one, which is more disordered and has many routes. In MoSi2 and WSi2 a defect's energy can converge slowly with the cell's size. So a weak binding's sign may differ at a lower coverage. ", "lab_check": "Too few measurements could be compared to pass or fail our migration barriers in conducting compounds. The mean error of r²SCAN was 1.56 eV for 3 loosely measured activation energies of guests in films of TiN (205% of their size, with all of ours too high). Such measurements disagree widely, and a film may have open gaps between its grains.", "clean_boundary": {"method": "r²SCAN", "crystal": "C11b", "disorientation_deg": 81.48, "energy_J_m2": 2.038, "excess_volume_A": 0.17, "work_of_separation_J_m2": 3.56, "roomiest_hole_radius_A": 2.04, "roomiest_hole_radius_in_the_bulk_A": 1.74, "repeat_in_coincidence_cells": 1, "found_by": "A search of 1,028 trials on interatomic potentials, ranked by the learned PET-MAD, varied the grains' slide, the boundary's number of atoms and its repeat, at the crystal's composition. r²SCAN relaxed the lowest candidates, and this is the lowest of those that ended soundly, or the simplest that ties with it. Another form lies within 3% of its energy."}, "in_the_perfect_crystal": [{"defect": "O as an interstitial", "searched": {"PET-MAD": {"starts": 30, "forms": 4, "paths": 69}, "r²SCAN": {"forms": 2, "paths": 3}}, "forms": [{"form": "A", "O": {"neighbours_A": {"Si": [1.8, 1.8], "W": [2.04, 2.04]}, "next_atom_beyond_those_A": 2.54, "Voronoi_volume_A3": 8.8, "Bader_charge_e": -1.68}, "over_the_lowest_form_eV": {"r²SCAN": 0.0}}, {"form": "B", "O": {"neighbours_A": {"Si": [1.6, 1.73], "W": [1.98]}, "next_atom_beyond_those_A": 2.5, "Voronoi_volume_A3": 9.4, "Bader_charge_e": -1.73}, "over_the_lowest_form_eV": {"r²SCAN": 0.15}}], "main_hops": [{"hop": 1, "between_forms": ["B", "B"], "atoms_that_move_A": [["O", 0.94]], "O_at_the_top": {"neighbours_A": {"Si": [1.62, 1.93, 1.94], "W": [1.99]}, "next_atom_beyond_those_A": 2.79, "Voronoi_volume_A3": 9.1, "Bader_charge_e": -1.75}, "top_over_its_two_ends_eV": {"r²SCAN": [0.08, 0.08]}, "top_over_the_lowest_form_eV": {"r²SCAN": 0.23}}, {"hop": 2, "between_forms": ["B", "A"], "atoms_that_move_A": [["O", 1.44]], "O_at_the_top": {"neighbours_A": {"Si": [1.7, 1.85, 2.16], "W": [2.01]}, "next_atom_beyond_those_A": 2.52, "Voronoi_volume_A3": 9.2, "Bader_charge_e": -1.7}, "top_over_its_two_ends_eV": {"r²SCAN": [0.8, 0.95]}, "top_over_the_lowest_form_eV": {"r²SCAN": 0.95}}], "lowest_route_in_any_direction": {"hops_in_a_repeat": 3, "repeat_A": 3.21, "highest_hop": 2, "migration_barrier_eV": {"r²SCAN": 0.95, "PBEsol": 0.96, "RPBE": 0.88}}}], "at_the_boundary": [{"defect": "O as an interstitial", "searched": {"PET-MAD": {"starts": 169, "forms": 69, "paths": 886}, "r²SCAN": {"forms": 20, "paths": 33, "further_tops_looked_at": 109}}, "forms": [{"form": "A", "O": {"height_A": 0.08, "neighbours_A": {"Si": [1.65, 1.77]}, "next_atom_beyond_those_A": 2.32, "Voronoi_volume_A3": 10.5, "Bader_charge_e": -1.7}, "over_the_lowest_form_eV": {"r²SCAN": 0.0}}, {"form": "B", "O": {"height_A": 0.22, "neighbours_A": {"Si": [1.66, 1.72, 1.96]}, "next_atom_beyond_those_A": 2.36, "Voronoi_volume_A3": 10.4, "Bader_charge_e": -1.79}, "over_the_lowest_form_eV": {"r²SCAN": 0.09}}, {"form": "C", "O": {"height_A": 0.79, "neighbours_A": {"Si": [1.71, 1.77, 1.95], "W": [2.1]}, "next_atom_beyond_those_A": 2.8, "Voronoi_volume_A3": 10.2, "Bader_charge_e": -1.75}, "over_the_lowest_form_eV": {"r²SCAN": 0.43}}, {"form": "D", "O": {"height_A": 0.52, "neighbours_A": {"Si": [1.67, 1.73], "W": [2.05]}, "next_atom_beyond_those_A": 2.52, "Voronoi_volume_A3": 10.1, "Bader_charge_e": -1.71}, "over_the_lowest_form_eV": {"r²SCAN": 0.56}}, {"form": "E", "O": {"height_A": 0.76, "neighbours_A": {"Si": [1.73, 1.78], "W": [2.1, 2.16]}, "next_atom_beyond_those_A": 2.6, "Voronoi_volume_A3": 10.1, "Bader_charge_e": -1.67}, "over_the_lowest_form_eV": {"r²SCAN": 0.79}}, {"form": "F", "O": {"height_A": 0.4, "neighbours_A": {"Si": [1.7, 1.78], "W": [2.16, 2.2]}, "next_atom_beyond_those_A": 2.92, "Voronoi_volume_A3": 11.3, "Bader_charge_e": -1.63}, "atoms_between_sites": ["O", "Si"], "host_atoms_well_off_their_sites": 1, "over_the_lowest_form_eV": {"r²SCAN": 0.95}}, {"form": "G", "O": {"height_A": 0.63, "neighbours_A": {"Si": [1.64], "W": [2.03, 2.14, 2.2]}, "next_atom_beyond_those_A": 2.8, "Voronoi_volume_A3": 11.1, "Bader_charge_e": -1.52}, "over_the_lowest_form_eV": {"r²SCAN": 1.09}}, {"form": "H", "O": {"height_A": 0.42, "neighbours_A": {"Si": [1.67]}, "next_atom_beyond_those_A": 2.03, "Voronoi_volume_A3": 11.4, "Bader_charge_e": -1.48}, "atoms_between_sites": ["O", "Si", "Si"], "host_atoms_well_off_their_sites": 1, "over_the_lowest_form_eV": {"r²SCAN": 1.26}}, {"form": "I", "O": {"height_A": 0.52, "neighbours_A": {"Si": [1.73]}, "next_atom_beyond_those_A": 2.12, "Voronoi_volume_A3": 11.4}, "atoms_between_sites": ["O", "Si"], "host_atoms_well_off_their_sites": 1, "over_the_lowest_form_eV": {"r²SCAN": 1.49}}, {"form": "J", "O": {"height_A": 0.73, "neighbours_A": {"Si": [1.66]}, "next_atom_beyond_those_A": 2.05, "Voronoi_volume_A3": 11.0, "Bader_charge_e": -1.49}, "over_the_lowest_form_eV": {"r²SCAN": 1.75}}], "main_hops": [{"hop": 1, "between_forms": ["C", "D"], "atoms_that_move_A": [["O", 1.62]], "O_at_the_top": {"height_A": 0.06, "neighbours_A": {"Si": [1.71, 1.87, 1.9], "W": [2.09]}, "next_atom_beyond_those_A": 2.72, "Voronoi_volume_A3": 10.1, "Bader_charge_e": -1.76}, "top_over_its_two_ends_eV": {"r²SCAN": [0.96, 0.83]}, "top_over_the_lowest_form_eV": {"r²SCAN": 1.39}}, {"hop": 2, "between_forms": ["A", "F"], "atoms_that_move_A": [["O", 1.62], ["Si", 0.95]], "O_at_the_top": {"height_A": 0.13, "neighbours_A": {"Si": [1.67, 1.69]}, "next_atom_beyond_those_A": 2.31, "Voronoi_volume_A3": 11.4, "Bader_charge_e": -1.67}, "top_over_its_two_ends_eV": {"r²SCAN": [1.43, 0.48]}, "top_over_the_lowest_form_eV": {"r²SCAN": 1.43}}, {"hop": 3, "between_forms": ["I", "F"], "atoms_that_move_A": [["O", 0.72]], "O_at_the_top": {"height_A": 0.51, "neighbours_A": {"Si": [1.74]}, "next_atom_beyond_those_A": 2.12, "Voronoi_volume_A3": 11.6, "Bader_charge_e": -1.48}, "top_over_its_two_ends_eV": {"r²SCAN": [0.04, 0.57]}, "top_over_the_lowest_form_eV": {"r²SCAN": 1.53}}, {"hop": 4, "between_forms": ["E", "J"], "atoms_that_move_A": [["O", 0.95]], "O_at_the_top": {"height_A": 0.73, "neighbours_A": {"Si": [1.66]}, "next_atom_beyond_those_A": 2.05, "Voronoi_volume_A3": 11.0, "Bader_charge_e": -1.49}, "top": "Its higher end, as no barrier was found between the two.", "top_over_its_two_ends_eV": {"r²SCAN": [0.96, 0.0]}, "top_over_the_lowest_form_eV": {"r²SCAN": 1.75}}, {"hop": 5, "between_forms": ["I", "H"], "atoms_that_move_A": [["Si", 2.09], ["O", 1.11], ["Si", 0.88]], "O_at_the_top": {"height_A": 0.45, "neighbours_A": {"Si": [1.75, 2.14], "W": [2.05, 2.16]}, "next_atom_beyond_those_A": 2.49, "Voronoi_volume_A3": 10.8, "Bader_charge_e": -1.51}, "top_over_its_two_ends_eV": {"r²SCAN": [0.31, 0.54]}, "top_over_the_lowest_form_eV": {"r²SCAN": 1.8}}, {"hop": 6, "between_forms": ["A", "H"], "atoms_that_move_A": [["O", 2.72]], "O_at_the_top": {"height_A": 0.26, "neighbours_A": {"Si": [1.63, 1.81], "W": [2.04]}, "next_atom_beyond_those_A": 2.56, "Voronoi_volume_A3": 10.6, "Bader_charge_e": -1.66}, "top_over_its_two_ends_eV": {"r²SCAN": [1.83, 0.58]}, "top_over_the_lowest_form_eV": {"r²SCAN": 1.83}}, {"hop": 7, "between_forms": ["G", "J"], "atoms_that_move_A": [["O", 2.15]], "O_at_the_top": {"height_A": 0.25, "neighbours_A": {"Si": [1.75, 1.96], "W": [2.04, 2.05]}, "next_atom_beyond_those_A": 2.63, "Voronoi_volume_A3": 10.8, "Bader_charge_e": -1.58}, "top_over_its_two_ends_eV": {"r²SCAN": [0.98, 0.32]}, "top_over_the_lowest_form_eV": {"r²SCAN": 2.07}}, {"hop": 8, "between_forms": ["A", "G"], "atoms_that_move_A": [["O", 1.86]], "O_at_the_top": {"height_A": 0.1, "neighbours_A": {"Si": [1.62]}, "next_atom_beyond_those_A": 1.99, "Voronoi_volume_A3": 11.5, "Bader_charge_e": -1.5}, "top_over_its_two_ends_eV": {"r²SCAN": [2.08, 1.0]}, "top_over_the_lowest_form_eV": {"r²SCAN": 2.08}}], "lowest_route_along_[1-10]": {"hops_in_a_repeat": 4, "repeat_A": {"[1-10]": 4.54, "[22-1]": 0.0}, "highest_hop": 6, "migration_barrier_eV": {"r²SCAN": 1.83, "PBEsol": 1.64, "RPBE": 1.62}}, "lowest_route_along_[22-1]": {"hops_in_a_repeat": 6, "repeat_A": {"[1-10]": 2.27, "[22-1]": 5.99}, "highest_hop": 8, "migration_barrier_eV": {"r²SCAN": 2.08, "PBEsol": 1.85, "RPBE": 1.8}}}], "result": {"in the perfect crystal": {"migration_barrier_eV": {"r²SCAN": 0.95, "PBEsol": 0.96, "RPBE": 0.88}}, "along [1-10]": {"migration_barrier_eV": {"r²SCAN": 1.83, "PBEsol": 1.64, "RPBE": 1.62}}, "along [22-1]": {"migration_barrier_eV": {"r²SCAN": 2.08, "PBEsol": 1.85, "RPBE": 1.8}}, "segregation_energy_eV_negative_if_bound": {"r²SCAN": -2.86, "PBEsol": -2.45, "RPBE": -2.48}, "easiest_top_over_the_lowest_state_in_the_perfect_crystal_eV": {"r²SCAN": -1.03, "PBEsol": -0.82, "RPBE": -0.86}, "easiest_direction_less_the_perfect_crystal_eV": {"r²SCAN": 0.88, "PBEsol": 0.67, "RPBE": 0.74}, "agreement": "The methods agree on the sign. In r²SCAN, PBEsol and RPBE the migration barrier is higher along the boundary. They span 0.21 eV, or 24% of the largest.", "with_the_segregation_energy_counted": {"about": "That difference plus the segregation energy is the change in the activation energy of the flux that this defect carries, while it's dilute and in equilibrium with the perfect crystal. A strongly bound one soon fills its sites, and then gains less. Another defect may carry more.", "easiest_direction_less_the_perfect_crystal_eV": {"r²SCAN": -1.98, "PBEsol": -1.78, "RPBE": -1.74}, "agreement": "The methods agree on the sign. In r²SCAN, PBEsol and RPBE that flux has a lower activation energy along the boundary. They span 0.24 eV, or 12% of the largest."}, "log10_rates": {"about": "The common logarithm of (kT/h) exp(−E/kT), per second, with that migration barrier as E. The prefactor is assumed, and entropies and correlation are left out, so it may be off by a few powers of ten. It's for a defect that is already there.", "at_100_C": {"easiest direction": {"r²SCAN": -11.8, "PBEsol": -9.3, "RPBE": -9.0, "spread": 2.8}, "perfect crystal": {"r²SCAN": 0.1, "PBEsol": -0.1, "RPBE": 1.0, "spread": 1.1}}, "at_400_C": {"easiest direction": {"r²SCAN": -0.6, "PBEsol": 0.9, "RPBE": 1.0, "spread": 1.6}, "perfect crystal": {"r²SCAN": 6.0, "PBEsol": 6.0, "RPBE": 6.6, "spread": 0.6}}}}, "structures": {"of": "O as an interstitial, at the boundary, relaxed in r²SCAN", "cell_A": [[6.8128, -5.9878, 0.0], [6.8128, 5.9878, 0.0], [0.0, 0.0, 24.0096]], "boundary_at_z_A": 12.0, "symbols": "Si W Si Si Si Si W Si Si W Si Si Si Si W Si Si W Si Si Si Si W Si W Si Si W Si Si W Si Si W Si Si W Si Si W Si Si W Si Si W Si Si W Si Si W Si Si W Si Si W Si Si W Si Si W W Si Si W Si Si W Si Si W Si Si W Si Si W Si Si W Si Si W Si Si W Si Si W Si Si W Si Si W Si Si W Si Si W W Si Si W Si Si W Si Si W Si Si W Si Si W Si Si W Si Si W Si Si W Si Si W Si Si W Si Si W Si Si W Si Si W O", "lowest_form_A": [[0.85, 2.56, 0.21], [0.14, 4.98, 0.59], [2.73, 1.5, 1.09], [2.54, 4.21, 1.71], [1.9, 0.11, 22.13], [-0.33, 3.46, 22.42], [4.12, 0.9, 22.95], [2.28, 4.47, 23.36], [5.39, 2.56, 0.21], [4.68, 4.98, 0.59], [7.27, 1.5, 1.09], [7.08, 4.21, 1.71], [6.44, 0.11, 22.13], [4.22, 3.46, 22.42], [8.66, 0.9, 22.95], [6.82, 4.47, 23.36], [9.93, 2.56, 0.21], [9.22, 4.98, 0.59], [11.82, 1.5, 1.09], [11.62, 4.21, 1.71], [10.98, 0.11, 22.13], [8.76, 3.46, 22.42], [13.2, 0.9, 22.95], [11.36, 4.47, 23.36], [0.4, 0.74, 2.1], [0.29, 3.3, 2.58], [0.35, 5.88, 3.06], [2.6, 2.45, 3.56], [2.62, 5.04, 4.09], [0.34, 1.6, 4.53], [0.35, 4.16, 5.03], [2.61, 0.74, 5.55], [2.62, 3.31, 6.03], [-1.93, 5.89, 6.52], [0.35, 2.46, 7.0], [0.35, 5.04, 7.5], [2.64, 1.6, 8.02], [2.59, 4.19, 8.49], [0.38, 0.73, 8.95], [0.29, 3.28, 9.34], [0.44, 5.86, 10.07], [2.52, 2.52, 10.42], [-1.7, 4.98, 10.91], [-0.07, 1.44, 11.33], [1.56, 3.51, 12.34], [2.01, 1.06, 12.65], [-0.41, 4.68, 13.39], [-0.32, 1.71, 13.75], [1.91, 5.28, 14.18], [1.93, 2.7, 14.64], [1.91, 0.12, 15.1], [-0.34, 3.53, 15.62], [-0.35, 0.94, 16.13], [1.93, 4.39, 16.59], [1.92, 1.82, 17.09], [-0.35, 5.24, 17.6], [-0.35, 2.66, 18.08], [4.19, 0.1, 18.55], [1.92, 3.51, 19.08], [1.92, 0.93, 19.56], [-0.35, 4.37, 20.05], [-0.33, 1.77, 20.53], [1.91, 5.23, 20.99], [1.96, 2.64, 21.51], [4.94, 0.74, 2.11], [4.84, 3.3, 2.59], [4.89, 5.88, 3.06], [7.14, 2.46, 3.56], [7.16, 5.04, 4.09], [4.88, 1.6, 4.54], [4.89, 4.16, 5.05], [7.16, 0.74, 5.54], [7.16, 3.31, 6.03], [2.62, 5.89, 6.5], [4.89, 2.46, 7.04], [4.88, 5.03, 7.53], [7.17, 1.6, 8.01], [7.14, 4.19, 8.5], [4.92, 0.73, 8.96], [4.84, 3.3, 9.49], [4.94, 5.83, 10.12], [7.13, 2.5, 10.4], [2.72, 5.07, 10.93], [4.49, 1.41, 11.31], [5.89, 3.43, 12.15], [6.58, 1.06, 12.65], [4.09, 4.52, 13.12], [4.22, 1.81, 13.69], [6.42, 5.23, 14.12], [6.48, 2.71, 14.61], [6.48, 0.2, 15.2], [4.19, 3.54, 15.59], [4.18, 0.97, 16.12], [6.47, 4.39, 16.56], [6.46, 1.83, 17.1], [4.19, 5.24, 17.59], [4.19, 2.67, 18.07], [8.74, 0.1, 18.56], [6.46, 3.51, 19.08], [6.47, 0.93, 19.56], [4.19, 4.37, 20.04], [4.21, 1.77, 20.53], [6.45, 5.23, 20.99], [6.5, 2.64, 21.51], [9.48, 0.74, 2.1], [9.38, 3.3, 2.59], [9.43, 5.88, 3.07], [11.69, 2.45, 3.56], [11.7, 5.04, 4.09], [9.42, 1.6, 4.53], [9.43, 4.17, 5.05], [11.7, 0.73, 5.54], [11.7, 3.31, 6.01], [7.16, 5.88, 6.51], [9.43, 2.46, 7.03], [9.43, 5.05, 7.53], [11.7, 1.58, 7.99], [11.68, 4.18, 8.47], [9.46, 0.74, 8.95], [9.4, 3.32, 9.48], [9.49, 5.85, 10.15], [11.66, 2.45, 10.35], [7.27, 5.04, 10.93], [9.05, 1.49, 11.34], [10.46, 3.43, 12.16], [11.14, 1.02, 12.64], [8.63, 4.51, 13.1], [8.77, 1.8, 13.71], [10.97, 5.27, 14.12], [11.05, 2.71, 14.59], [11.02, 0.13, 15.11], [8.74, 3.55, 15.58], [8.75, 0.98, 16.13], [11.0, 4.39, 16.57], [11.01, 1.82, 17.08], [8.74, 5.24, 17.58], [8.74, 2.67, 18.06], [13.28, 0.09, 18.55], [11.01, 3.51, 19.08], [11.01, 0.93, 19.56], [8.74, 4.37, 20.04], [8.75, 1.77, 20.53], [10.99, 5.23, 20.99], [11.04, 2.64, 21.51], [-0.18, 3.69, 12.09]], "top_of_the_easiest_route_A": [[0.85, 2.56, 0.21], [0.14, 4.98, 0.59], [2.73, 1.5, 1.09], [2.54, 4.21, 1.71], [1.9, 0.11, 22.13], [-0.33, 3.46, 22.42], [4.12, 0.9, 22.95], [2.28, 4.47, 23.36], [5.39, 2.56, 0.21], [4.68, 4.98, 0.59], [7.27, 1.5, 1.09], [7.08, 4.21, 1.71], [6.44, 0.11, 22.13], [4.22, 3.46, 22.42], [8.66, 0.9, 22.95], [6.82, 4.47, 23.36], [9.93, 2.56, 0.21], [9.22, 4.98, 0.59], [11.82, 1.5, 1.09], [11.62, 4.21, 1.71], [10.98, 0.11, 22.13], [8.76, 3.46, 22.42], [13.2, 0.9, 22.95], [11.36, 4.47, 23.36], [0.38, 0.75, 2.1], [0.28, 3.3, 2.58], [0.33, 5.89, 3.06], [2.58, 2.46, 3.56], [2.58, 5.05, 4.09], [0.3, 1.61, 4.53], [0.31, 4.18, 5.04], [2.57, 0.76, 5.54], [2.57, 3.33, 6.02], [-1.97, 5.91, 6.49], [0.29, 2.49, 7.02], [0.29, 5.07, 7.5], [2.55, 1.64, 8.0], [2.54, 4.22, 8.5], [0.29, 0.77, 8.96], [0.24, 3.34, 9.42], [0.31, 5.87, 10.07], [2.53, 2.53, 10.38], [-1.95, 5.13, 10.82], [0.03, 1.61, 11.34], [1.61, 3.38, 12.35], [2.17, 0.98, 12.61], [-0.23, 4.56, 13.32], [-0.19, 1.71, 13.73], [1.98, 5.25, 14.18], [2.05, 2.64, 14.67], [1.98, 0.07, 15.11], [-0.27, 3.5, 15.6], [-0.3, 0.92, 16.13], [1.99, 4.36, 16.59], [1.96, 1.79, 17.1], [-0.3, 5.22, 17.6], [-0.31, 2.64, 18.08], [4.23, 0.07, 18.56], [1.95, 3.49, 19.09], [1.96, 0.91, 19.57], [-0.33, 4.35, 20.05], [-0.32, 1.76, 20.53], [1.92, 5.22, 20.99], [1.97, 2.64, 21.51], [4.92, 0.75, 2.1], [4.82, 3.3, 2.59], [4.87, 5.89, 3.06], [7.12, 2.47, 3.56], [7.13, 5.05, 4.09], [4.85, 1.62, 4.53], [4.85, 4.18, 5.04], [7.12, 0.76, 5.54], [7.11, 3.33, 6.02], [2.57, 5.91, 6.51], [4.84, 2.5, 7.04], [4.83, 5.06, 7.52], [7.11, 1.63, 8.0], [7.09, 4.22, 8.51], [4.84, 0.79, 8.92], [4.8, 3.35, 9.46], [4.84, 5.84, 10.08], [7.09, 2.54, 10.39], [2.59, 5.1, 10.94], [4.54, 1.53, 11.31], [5.97, 3.4, 12.25], [6.7, 0.99, 12.58], [4.1, 4.45, 13.09], [4.32, 1.74, 13.72], [6.49, 5.22, 14.14], [6.56, 2.67, 14.61], [6.49, 0.13, 15.15], [4.27, 3.51, 15.6], [4.23, 0.93, 16.14], [6.52, 4.36, 16.57], [6.51, 1.8, 17.09], [4.24, 5.22, 17.58], [4.23, 2.65, 18.07], [8.77, 0.08, 18.56], [6.49, 3.49, 19.08], [6.5, 0.92, 19.56], [4.22, 4.36, 20.05], [4.23, 1.76, 20.53], [6.46, 5.22, 20.99], [6.52, 2.64, 21.51], [9.46, 0.75, 2.1], [9.36, 3.31, 2.58], [9.41, 5.89, 3.06], [11.66, 2.46, 3.55], [11.67, 5.05, 4.08], [9.39, 1.61, 4.53], [9.39, 4.18, 5.04], [11.66, 0.75, 5.53], [11.65, 3.33, 6.01], [7.11, 5.91, 6.51], [9.38, 2.49, 7.03], [9.37, 5.07, 7.51], [11.64, 1.61, 7.97], [11.62, 4.23, 8.46], [9.37, 0.77, 8.95], [9.33, 3.33, 9.45], [9.38, 5.87, 10.08], [11.59, 2.43, 10.29], [7.16, 5.12, 10.96], [9.07, 1.55, 11.36], [10.64, 3.33, 12.28], [11.3, 0.93, 12.55], [8.73, 4.46, 13.07], [8.84, 1.78, 13.71], [11.01, 5.25, 14.24], [11.11, 2.66, 14.64], [11.08, 0.08, 15.09], [8.8, 3.5, 15.59], [8.8, 0.94, 16.13], [11.06, 4.36, 16.6], [11.06, 1.8, 17.08], [8.78, 5.22, 17.59], [8.78, 2.65, 18.06], [13.31, 0.07, 18.55], [11.04, 3.49, 19.08], [11.04, 0.92, 19.56], [8.76, 4.35, 20.04], [8.77, 1.76, 20.53], [11.0, 5.22, 21.0], [11.06, 2.64, 21.51], [-1.26, 3.86, 12.27]]}, "run_times": ["search for forms and paths on the learned potential PET-MAD, 2 runs (145 atoms): 98 to 3,257 s each on 16 vCPUs (AMD EPYC, AMD EPYC 9755).", "r²SCAN relaxations of forms, paths and saddles in the DFT code, 51 runs (82 to 145 atoms): 86 to 3,233 s each on 8 vCPUs (AMD EPYC, Intel Xeon).", "search for forms and paths on the learned potential PET-MAD, 32 runs (82 to 145 atoms): 2 to 2,716 s each on 8 vCPUs (AMD EPYC, AMD EPYC 9755, Intel Xeon).", "r²SCAN relaxations of forms, paths and saddles in the DFT code, 46 runs (145 atoms): 11 to 94 s each on one H100.", "force constants on the learned potential PET-MAD, from which DFT's optimiser starts, 23 runs (145 atoms): 40 to 86 s each on 8 vCPUs (AMD EPYC 9755).", "r²SCAN single point, with a search for lower electronic states, in the DFT code, 19 runs (145 to 433 atoms): 28 to 78 s each on one H100.", "PBEsol stresses of the perfect crystal, for its lattice, in the DFT code (3 atoms): 22 s on 16 vCPUs (AMD EPYC).", "PBEsol single point, with a search for lower electronic states, in the DFT code, 7 runs (145 to 433 atoms): 21 to 41 s each on one H100.", "RPBE stresses of the perfect crystal, for its lattice, in the DFT code (3 atoms): 25 s on 16 vCPUs (AMD EPYC).", "RPBE single point, with a search for lower electronic states, in the DFT code, 7 runs (145 to 433 atoms): 20 to 44 s each on one H100.", "r²SCAN single point, with a search for lower electronic states, in the DFT code (144 atoms): 472 s on 16 vCPUs (Intel Xeon).", "PBEsol single point, with a search for lower electronic states, in the DFT code (144 atoms): 359 s on 16 vCPUs (Intel Xeon).", "RPBE single point, with a search for lower electronic states, in the DFT code (144 atoms): 207 s on 16 vCPUs (AMD EPYC).", "r²SCAN single point, with a search for lower electronic states, in the DFT code, 6 runs (81 to 82 atoms): 323 to 1,905 s each on 8 vCPUs (AMD EPYC, Intel Xeon).", "PBEsol single point, with a search for lower electronic states, in the DFT code, 4 runs (81 to 82 atoms): 160 to 229 s each on 8 vCPUs (AMD EPYC, Intel Xeon).", "RPBE single point, with a search for lower electronic states, in the DFT code, 4 runs (81 to 82 atoms): 122 to 533 s each on 8 vCPUs (AMD EPYC, Intel Xeon).", "r²SCAN relaxation (82 atoms): 77 s on 8 vCPUs (AMD EPYC).", "r²SCAN relaxation (433 atoms): 20 s on one H100."]}